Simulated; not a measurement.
{"what": "One Ar atom of 35 eV hits Si(100)-(2×1), with one Cl on each dimer atom, along the normal, as an ion from a plasma would", "aimed_at": "point 1 of an evenly scattered sequence", "series": "Other records change one of the energy, the projectile, the angle, the aim and the surface.", "method": "Born–Oppenheimer dynamics on r²SCAN forces from plane-wave PAW DFT in VASP, at a cutoff of 400 eV, with the PAW files Si_GW, H_GW, Cl_h and Ar_GW, the Γ point, Gaussian smearing of 0.08 eV and no dipole correction. Our script moved the atoms by velocity Verlet, with a varying time step. The slab was relaxed in r²SCAN, to forces of 0.03 eV/Å, and starts at rest, with no thermal or zero-point motion. The Ar arrives as a neutral atom with 35 eV far from the surface, and stands for an ion that has been neutralised on its way in. The atoms at the slab's back are on weak springs, with friction and a mass of at least 16 daltons, so that they take up the shock as a deep solid would. Atoms over 6.1 Å to the side of the first contact have a weaker friction, which takes up what would have spread sideways, unless the projectile has touched them or they're off their sites. Spin-polarised states are tried as atoms come loose. They're also tried every 70 steps while a bond is broken. If a trial's state is lower, and the atom or group that gains the moment is loose, that gets the difference back as motion, having been pulled back by too high a state. Otherwise the difference is lost. Whatever comes clear of the slab is taken out of the cell, and its energy is corrected for the rest of its way by calculating it and the slab apart. The run ends 60 fs after the last atom had 1 eV or was on its way out, or at a limit of time or steps. It goes on for up to 510 fs after the hardest collision while a halogen, or a projectile heavier than He, is driven in and most of the energy is potential, since it may then rebound. If a bond has changed, an atom other than H is over 2 Å from its place, or the slab has gained or lost an atom, it's then relaxed with its back held, which is a sudden quench.", "surface": "The slab was cut from the bulk crystal, with 7 atomic layers and an H-capped back. The lowest 2 layers and their H are held. For this impact it was repeated sideways, to 2 times the area and thickened by 2.7 Å of its crystal. The cell is Si₁₄₄Cl₁₆H₃₂, over 236 Å², and 13.6 Å thick. Here only 64 atoms count as its back, and the rest are free.", "known_errors": "This is one trajectory, and no yield or mean. The first collision changes smoothly with the aim and the energy, but what leaves and what damage stays can change wholly with a shift of a few tenths of an Å, as a real surface's vibrations would bring. The surface is undamaged, where one under a plasma is soon disordered. The electrons stay in their ground state, so an ion's neutralisation energy and any heating of the electrons are left out. Along the part of its path that lies no more than 1 Å outside the slab, Lindhard and Scharff's formula puts the projectile's loss to them at 2.0 eV (6% of its energy), which is only a rough guide for so slow an atom. The usual cells' sizes and frictions were tested with the learned potential NEP89 and a ZBL repulsion, on 780 impacts of Ar at 25 to 75 eV on 13 surfaces, against cells of about 800 to 1,500 atoms, which for the amorphous ones were wider but no deeper. The projectile's fate was the same in 97%, and the energy that it kept differed by a mean 0.4% of the impact's. Where either cell lost an atom off its top, both lost as many in about 70%. The counts of broken bonds differed by 28% of their mean. This sort of impact hasn't been checked against measurements.", "depths": "Depths count down from the host's top, which is the highest atom of its own elements in the slab at rest, outside any loose molecule, and are negative above that. Bonds are judged by distance.", "first_atoms_near_the_line_of_flight_in_r²SCAN": [{"atom": "Si", "depth_Å": 1.21, "off_the_line_by_Å": 1.91, "bonded_to": "4 Si", "its_shortest_bond_Å": 2.35}, {"atom": "Si", "depth_Å": 2.45, "off_the_line_by_Å": 0.14, "bonded_to": "4 Si", "its_shortest_bond_Å": 2.37}, {"atom": "Si", "depth_Å": 3.84, "off_the_line_by_Å": 1.84, "bonded_to": "4 Si", "its_shortest_bond_Å": 2.37}, {"atom": "Si", "depth_Å": 6.65, "off_the_line_by_Å": 1.81, "bonded_to": "4 Si", "its_shortest_bond_Å": 2.34}], "outcome_in_r²SCAN": "The Ar hasn't left by the end, when it's 3.2 Å beneath the host's top, with 0.0 eV of kinetic energy. Knocked out through the back: Si. The impact reaches the slab's back, so the slab wasn't relaxed.", "the_trajectory_in_r²SCAN": {"fs": 561, "steps": 259, "the_projectile's_greatest_depth_Å": 4.12, "its_closest_approaches_Å": {"Cl": 2.62, "Si": 1.49}, "falls_to_a_lower_electronic_state": ["0.03 eV at 77 fs"], "what_came_clear": [{"what": "Si", "through": "the back", "clear_after_fs": 157, "from_depths_Å": [8.0], "kinetic_energy_far_away_eV": 9.33, "degrees_from_the_normal": 4, "cost_of_the_rest_of_its_way_when_taken_out_eV": 0.12}], "greatest_kinetic_energy_of_one_of_the_slab's_atoms_eV": {"Si": {"in_the_trajectory": 21.81, "from_a_head-on_collision_of_two_free_atoms": 33.94}, "Cl": {"in_the_trajectory": 0.13, "from_a_head-on_collision_of_two_free_atoms": 34.88}}, "where_the_energy_is_at_the_end_eV": {"the_motion_of_all_that_left": 9.33, "the_motion_of_all_that_stayed": 2.84, "potential_energy": 13.22, "taken_up_by_friction": 9.56, "lost_in_changes_of_electronic_state": 0.02, "lost_by_the_total's_error": 0.02}, "some_steps": {"columns": ["fs", "the projectile's depth, Å", "its kinetic energy, eV", "its nearest atom, Å", "the slab's kinetic energy, eV", "the potential energy, eV"], "rows": [[1.0, -4.56, 35.04, "Cl 3.69", 0.0, -0.03], [6.0, -3.91, 34.95, "Cl 3.26", 0.0, 0.05], [11.0, -3.26, 34.62, "Cl 2.91", 0.0, 0.42], [16.1, -2.61, 33.89, "Cl 2.69", 0.02, 1.16], [21.2, -1.96, 33.41, "Cl 2.62", 0.08, 1.61], [26.3, -1.31, 33.69, "Cl 2.74", 0.19, 1.25], [31.4, -0.66, 33.62, "Si 2.71", 0.26, 1.27], [36.5, -0.01, 31.22, "Si 2.33", 0.33, 3.61], [48.7, 1.24, 8.0, "Si 1.49", 9.11, 18.18], [89.1, 1.94, 0.25, "Si 2.86", 17.03, 17.79], [254.7, 3.21, 0.1, "Si 2.47", 5.05, 15.34], [380.7, 4.0, 0.24, "Si 3.01", 3.43, 14.62], [548.7, 3.21, 0.02, "Si 2.74", 2.16, 14.03]]}}, "the_hardest_collision": {"about": "The step with the greatest force on the projectile, before anything had left. Its potential energy counts from the slab at rest and the projectile far away, and is a single point in each method on r²SCAN's structures. ", "fs": 48.7, "depth_Å": 1.24, "nearest_atom": "Si", "distance_Å": 1.49, "r²SCAN_force_eV_per_Å": 43.6, "the_projectile's_kinetic_energy_eV": 8.0, "potential_energy_eV": {"r²SCAN": 18.18, "r²SCAN+rVV10": 17.99, "PBEsol": 17.23, "RPBE": 18.76}, "the_methods'_spread": "1.53 eV, which is 4% of the impact's energy"}, "starting_structure": {"about": "36 atoms at and beneath the first contact, relaxed in r²SCAN. All places are in Cartesian Å, with x and y from the aim, and z from the host's top. The line of flight crosses x = y = 0 at z = 3.93.", "cell": [[10.872, 10.872, 0.0], [-10.872, 10.872, 0.0], [0.0, 0.0, 27.6]], "r²SCAN_gap_on_these_k-points_eV": 1.22, "atoms": ["Cl -0.15 2.74 1.94", "Cl -2.87 0.03 1.94", "Cl 2.59 0.01 1.93", "Cl -0.13 -2.71 1.93", "Si -0.64 3.23 0.00", "Si -3.36 0.52 0.00", "Si 4.79 -2.20 0.00", "Si 2.08 -4.92 0.00", "Si 3.08 -0.49 0.00", "Si 0.37 -3.21 0.00", "Si -2.35 4.94 0.00", "Si -5.07 2.23 0.00", "Si -1.56 1.44 -1.21", "Si 1.16 4.16 -1.21", "Si -4.28 -1.28 -1.21", "Si 3.87 -4.00 -1.21", "Si 1.29 -1.41 -1.21", "Si 4.01 1.30 -1.21", "Si -1.43 -4.13 -1.21", "Si -4.15 4.02 -1.21", "Si -0.14 0.01 -2.45", "Si 2.58 2.73 -2.45", "Si -2.86 -2.70 -2.45", "Si 2.58 -2.71 -2.69", "Si -2.85 2.73 -2.69", "Si 5.30 0.01 -2.69", "Si 1.22 1.37 -3.84", "Si -1.49 -1.35 -3.84", "Si 3.94 -1.35 -4.02", "Si 1.23 -4.07 -4.02", "Si -1.49 4.08 -4.02", "Si -4.21 1.37 -4.02", "Si 2.56 0.04 -5.29", "Si -0.16 -2.68 -5.29", "Si -0.10 2.70 -5.29", "Si -2.82 -0.02 -5.29"]}, "run_times": ["r²SCAN relaxation in VASP (192 atoms): 1,309 s on 32 vCPUs (AMD EPYC).", "single points of a free atom or molecule in VASP, in several spin states (r²SCAN), 2 runs (1 atoms): 32 to 36 s each on 16 vCPUs (AMD EPYC, Intel Xeon).", "a leg of a r²SCAN trajectory in VASP, 7 runs (193 atoms): 5,771 to 7,931 s each on 32 vCPUs (AMD EPYC, Intel Xeon).", "single points in VASP (r²SCAN, r²SCAN+rVV10, PBEsol, RPBE), 2 runs (192 to 193 atoms): 380 to 635 s each on 32 vCPUs (AMD EPYC).", "single points of a free atom or molecule in VASP, in several spin states (r²SCAN, r²SCAN+rVV10, PBEsol, RPBE) (1 atoms): 54 s on 16 vCPUs (AMD EPYC).", "r²SCAN single point in VASP, with Bader's charges by critic2 (192 atoms): 836 s on 32 vCPUs (Intel Xeon)."]}